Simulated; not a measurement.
{"series": "Ordered monolayers: R = 11-aminoundecyl; bare wurtzite ZnO(10-10); 3.98 molecules per nm²", "what_changes": "the head", "about": "These values are gathered from the members' own records, and the series may have further members that aren't given here. A pair of members is compared in the methods that have both. The methods disagree on it if two put it in opposite orders, each by more than any stated margin, and it's otherwise too close to tell if one is within that margin. Signs are counted likewise. A percentage is null where the mean size is within the margin. Agreement between methods doesn't show that they're right.", "quantities": [{"quantity": "the energy of the equation, per molecule, in eV", "methods_and_checks": ["Plane-wave PAW DFT in VASP 6.6.1, at 0 K with no vibrations. rev-vdW-DF2 relaxed the structures, and r²SCAN+rVV10, optB88-vdW and BEEF-vdW are single points on those. These calculations missed our marks against measured monolayers, as their changes of work function are off by 69 to 87%, mostly too negative, and their energies are unchecked. A second, harder search of 55 random layers found a packing over 0.1 eV lower for 3 of them, by up to 0.3 eV (16%). It moved their changes of work function, which depend strongly on the packing, by about 0.14 eV (12%) on average, and by up to 1.6 eV."], "members": [{"member": "R–COOH → RCOO* + H*", "rev-vdW-DF2": -2.93, "r²SCAN+rVV10": -3.21, "optB88-vdW": -3.48, "BEEF-vdW": -2.42}, {"member": "R–PO(OH)₂ → RPO₃H* + H*", "note": "A proton has passed between the cell's heads, which hold 0 and 2 acidic H, so the equation gives only their average form.", "rev-vdW-DF2": -3.81, "r²SCAN+rVV10": -4.06, "optB88-vdW": -4.35, "BEEF-vdW": -3.27}, {"member": "R–SH → RS* + H*", "rev-vdW-DF2": -2.77, "r²SCAN+rVV10": -2.93, "optB88-vdW": -3.22, "BEEF-vdW": -2.37}], "agreement": {"margin": 0.1, "all methods": {"on_each_member's_sign": {"agree": 3, "disagree": 0}, "on_each_pair's_order": {"agree": 2, "disagree": 0, "too_close_to_tell": 1}}, "r²SCAN+rVV10 against rev-vdW-DF2": {"on_each_member's_sign": {"agree": 3, "disagree": 0}, "on_each_pair's_order": {"agree": 3, "disagree": 0}, "mean_difference": -0.23, "mean_absolute_difference_as_percent_of_the_mean_size": 7.3, "mean_absolute_difference_in_changes_between_members_as_percent_of_their_mean_size": 11.5}, "optB88-vdW against rev-vdW-DF2": {"on_each_member's_sign": {"agree": 3, "disagree": 0}, "on_each_pair's_order": {"agree": 3, "disagree": 0}, "mean_difference": -0.513, "mean_absolute_difference_as_percent_of_the_mean_size": 16.2, "mean_absolute_difference_in_changes_between_members_as_percent_of_their_mean_size": 9.6}, "BEEF-vdW against rev-vdW-DF2": {"on_each_member's_sign": {"agree": 3, "disagree": 0}, "on_each_pair's_order": {"agree": 2, "disagree": 0, "too_close_to_tell": 1}, "mean_difference": 0.483, "mean_absolute_difference_as_percent_of_the_mean_size": 15.2, "mean_absolute_difference_in_changes_between_members_as_percent_of_their_mean_size": 13.5}}}, {"quantity": "the change of work function, in eV", "methods_and_checks": ["Plane-wave PAW DFT in VASP 6.6.1, at 0 K with no vibrations. rev-vdW-DF2 relaxed the structures, and r²SCAN+rVV10, optB88-vdW and BEEF-vdW are single points on those. These calculations missed our marks against measured monolayers, as their changes of work function are off by 69 to 87%, mostly too negative, and their energies are unchecked. A second, harder search of 55 random layers found a packing over 0.1 eV lower for 3 of them, by up to 0.3 eV (16%). It moved their changes of work function, which depend strongly on the packing, by about 0.14 eV (12%) on average, and by up to 1.6 eV."], "members": [{"member": "R–COOH → RCOO* + H*", "rev-vdW-DF2": -1.85, "r²SCAN+rVV10": -1.82, "optB88-vdW": -1.84, "BEEF-vdW": -1.7}, {"member": "R–PO(OH)₂ → RPO₃H* + H*", "note": "A proton has passed between the cell's heads, which hold 0 and 2 acidic H, so the equation gives only their average form.", "rev-vdW-DF2": -0.87, "r²SCAN+rVV10": -0.77, "optB88-vdW": -0.86, "BEEF-vdW": -0.71}, {"member": "R–SH → RS* + H*", "rev-vdW-DF2": -1.05, "r²SCAN+rVV10": -0.97, "optB88-vdW": -1.04, "BEEF-vdW": -0.91}], "agreement": {"margin": 0.3, "all methods": {"on_each_member's_sign": {"agree": 3, "disagree": 0}, "on_each_pair's_order": {"agree": 2, "disagree": 0, "too_close_to_tell": 1}}, "r²SCAN+rVV10 against rev-vdW-DF2": {"on_each_member's_sign": {"agree": 3, "disagree": 0}, "on_each_pair's_order": {"agree": 2, "disagree": 0, "too_close_to_tell": 1}, "mean_difference": 0.07, "mean_absolute_difference_as_percent_of_the_mean_size": 5.6, "mean_absolute_difference_in_changes_between_members_as_percent_of_their_mean_size": 7.1}, "optB88-vdW against rev-vdW-DF2": {"on_each_member's_sign": {"agree": 3, "disagree": 0}, "on_each_pair's_order": {"agree": 2, "disagree": 0, "too_close_to_tell": 1}, "mean_difference": 0.01, "mean_absolute_difference_as_percent_of_the_mean_size": 0.8, "mean_absolute_difference_in_changes_between_members_as_percent_of_their_mean_size": 0.0}, "BEEF-vdW against rev-vdW-DF2": {"on_each_member's_sign": {"agree": 3, "disagree": 0}, "on_each_pair's_order": {"agree": 2, "disagree": 0, "too_close_to_tell": 1}, "mean_difference": 0.15, "mean_absolute_difference_as_percent_of_the_mean_size": 11.9, "mean_absolute_difference_in_changes_between_members_as_percent_of_their_mean_size": 2.0}}}]}